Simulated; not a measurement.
{"formula": "ReTc2Se4", "space_group": "P1", "property": "plasma frequency and Fermi velocity", "method": {"name": "r²SCAN", "program": "The DFT code and BoltzTraP2 26.3.1", "known_error": "In our tests on 28 metals, its plasma frequencies missed the measured ones by 13% in the median and were mostly too high, most of all in the magnets Fe and FeSn, at 1.7 and 2.6 times the measured."}, "notes": ["BoltzTraP2 interpolated the bands from 2926 irreducible k-points. The sums over the Fermi surface are at 300 K, without spin–orbit coupling. The plasma frequency is Drude's, unscreened. All electrons are taken to have one mean free path λ, which isn't calculated. Correlations that make electrons heavier are left out.", "These are the figures of the magnetic order that is given, and can change much with that order."], "caution": "Some of these results are doubtful; see the notes after them.", "structure": {"cell": {"a": 6.68, "b": 6.683, "c": 6.706, "alpha": 93.46, "beta": 93.67, "gamma": 93.69}, "sites": [["Re", "1a", 0, 0, 0], ["Re", "1a", 0.1752, 0.6908, 0.1316], ["Tc", "1a", 0.214, 0.0364, 0.3465], ["Tc", "1a", 0.3075, 0.8657, 0.8231], ["Tc", "1a", 0.3479, 0.2123, 0.038], ["Tc", "1a", 0.5215, 0.9035, 0.17], ["Se", "1a", 0.0287, 0.3273, 0.215], ["Se", "1a", 0.1342, 0.1812, 0.7116], ["Se", "1a", 0.3878, 0.721, 0.4591], ["Se", "1a", 0.4852, 0.5767, 0.9596], ["Se", "1a", 0.5448, 0.2331, 0.3683], ["Se", "1a", 0.6373, 0.0792, 0.8559], ["Se", "1a", 0.8864, 0.824, 0.313], ["Se", "1a", 0.9738, 0.6677, 0.8015]], "relaxed_in": "r²SCAN", "starting_structure": "a guess, made by putting other elements into another crystal's structure, and relaxing or resizing it with learned potentials"}, "values": {"plasma_frequency_eV": 0.45, "rms_fermi_velocity_1e5_m_per_s": 1.18, "resistivity_times_mean_free_path_1e-16_ohm_m2": 313, "lowest_plasma_frequency_eV": 0.34, "highest_plasma_frequency_eV": 0.52, "resistivity_times_mean_free_path_along_best_axis_1e-16_ohm_m2": 248, "resistivity_times_mean_free_path_along_worst_axis_1e-16_ohm_m2": 479, "spin_polarisation_of_current_percent": 72}, "ground_state": {"method": "r²SCAN", "program": "dft", "energy_above_hull_meV_per_atom": 1, "magnetic_order": "ferromagnetic"}, "notes_on_the_results": {"notes": ["The plasma frequency is 0.52 eV along [10−1], 0.48 at 23° from [1−11] and 0.34 at 5° from [111], with a root mean square of 0.45.", "The resistivity times λ is 248 × 10⁻¹⁶ Ω m² along [10−1], 289 at 24° from [1−11] and 479 at 6° from [111], with a harmonic mean of 313.", "The mean plasma frequency is 0.42 eV for the majority spin and 0.17 eV for the minority spin, which add in squares. In these sums the two spins have 0.08 and 0.04 states per eV and atom, with root-mean-square velocities of 1.32 and 0.77 × 10⁵ m/s. With one relaxation time, the current's spin polarisation is 72%, in favour of the majority spin.", "In this method it has few carriers, whose number rests on a slight overlap of the bands, so these figures are only rough.", "The remaining notes are on the crystal's structure and ground state.", "DFT often gives a metal weak moments that the real one lacks, so this one's may not be real.", "The ground state's bands, in r²SCAN, touch or overlap only slightly, and that functional can close a real gap.", "Spin–orbit coupling takes the ground state's density of states at the Fermi level from 0.20 to 0.24 per eV per atom."]}, "run_times": {"this_property": ["r²SCAN single point with band energies, 11 runs (14 atoms, 360 k-points, spin-polarised): from 92 s (bands at 320 k-points) to 7.4 min (bands at 731 k-points) on 16 vCPUs, summing to 53 min.", "BoltzTraP2, band interpolation and Boltzmann transport, 4 runs (14 atoms, 9 bands): from 3 s (126 irreducible k-points) to 54 s (2,926 irreducible k-points) on 4 vCPUs (AMD EPYC), summing to 68 s.", "Together these used 14 vCPU-hours."]}}